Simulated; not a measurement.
{"property": "how strain changes a point defect's energies", "host": "monoclinic HfO2", "formula": "HfO2", "defect": "Mg on a site of Hf paired with an interstitial Li", "symbol": "Mg_Hf–Li_i", "method": "Plane-wave PAW DFT, in a supercell of 144 sites with one k-point away from Γ, Gaussian smearing of 0.01 eV and no symmetry, at 0 K and without vibrations, dispersion or spin–orbit coupling. Each charge starts from its own lowest site, structure and spin, which a search of many sites, rebonded shapes and random moves had found in r²SCAN and HSE06, without strain and with an older build. HSE06 relaxed the atoms to 0.005 eV/Å without strain, and to 0.01 at each strain of the series. DD-r²SCAN and r²SCAN each moved the atoms again, without strain. Each method has its own lattice and elastic constants, and its cutoff's middle is 510 eV in HSE06, 570 eV in DD-r²SCAN and 570 eV in r²SCAN. DD-r²SCAN is a dielectric-dependent global hybrid on r²SCAN, whose 22.0% of exact exchange is the inverse of r²SCAN's optical permittivity. Each relaxed cell was searched for lower electronic states. A strained one starts from the unstrained structure and magnetic order, so another form may come lower under strain. Dipoles come from the stress less the perfect supercell's, averaged over the defect's own symmetry. Charged formation energies have Kumagai and Oba's correction, with r²SCAN's static permittivity and its slope in the strain. Their dipoles take the band edge's own slope, in place of the program's estimated offset.", "known_error": "Against measurements, and as a share of their mean size, HSE06 missed the volumes of 12 dopants in Si, Ge, GaAs and diamond by 20% on average, the pressure shifts of 16 levels in Si, Ge, GaAs and InP by 19%, and the traceless dipoles of 6 defects in Si and diamond by 26%, with every clear sign right. Most of those levels' shifts are largely the band's own. No other host was checked, and so no oxide or nitride.", "definitions": "Strain and stress are positive in tension. The conventional cell's a lies along x and its b in the plane of x and y, and tensors are listed as xx, yy, zz, yz, xz and xy. The elastic dipole is minus the formation energy's slope in the strain, with the atoms' chemical potentials fixed. The relaxation volume is that energy's slope in the pressure, where 1 Å³ is 6.24 meV/GPa. It's the crystal's change of volume at a fixed number of sites. An atom's listed neighbours are only its nearest, and may leave out bonds that are over about a tenth longer. A charged defect's values depend on where its electrons go, and have the Fermi level tied to the valence band's top unless they name the conduction band. Where a strain splits either edge, dipoles and slopes take its mean, while the series takes the highest valence state and the lowest conduction one. Under biaxial strain the crystal is a film on the named plane with a free face, and under uniaxial stress a bar along the named direction with free sides, both by linear elasticity. The values hold only for the printed form and its copies under the host's symmetry. Any form on an unlike site or along an unlike bond wasn't strained, though it can lie close in energy and have slopes of the other sign.", "notes": ["By the search it can also take the charge +1, at which it wasn't strained."], "host_crystal": {"space_group": "P2_1/c", "a_b_c_Å": {"HSE06": [5.127, 5.174, 5.302], "DD-r²SCAN": [5.102, 5.164, 5.274], "r²SCAN": [5.113, 5.182, 5.295]}, "β_in_HSE06_degrees": 99.6, "volume_per_atom_Å3": {"HSE06": 11.56, "DD-r²SCAN": 11.42, "r²SCAN": 11.53}, "bulk_modulus_GPa": {"HSE06": 209, "DD-r²SCAN": 202, "r²SCAN": 195}, "elastic_constants_in_HSE06_GPa": {"C11": 358, "C12": 180, "C13": 107, "C15": 45, "C22": 421, "C23": 174, "C25": -9, "C33": 305, "C35": 2, "C44": 97, "C46": -11, "C55": 101, "C66": 141}, "band_gap_eV": {"HSE06": 5.72, "DD-r²SCAN": 6.59, "r²SCAN": 4.59}, "gap_under_pressure_meV_per_GPa": {"HSE06": 0.4, "DD-r²SCAN": 7.8, "r²SCAN": 5.4}, "dipole_to_add_per_unit_charge_for_the_conduction_band_in_HSE06_eV": [0.9, 1.7, -2.1, 0.0, -2.7, 0.0]}, "states": [{"charge": -1, "net_spin_μB": 0, "structure_in_HSE06": {"point_group_within_0.1_Å": "1", "in_words": "One Li lies between the sites, with 5 O at 1.89 to 2.07 Å, 1 Mg at 2.30 Å and 1 Hf at 2.71 Å. One Mg has 6 O at 2.01 to 2.31 Å and 1 Li at 2.30 Å, and lies 0.33 Å from a site of Hf, which in the perfect crystal has 7 neighbours at a mean 2.15 Å.", "nearest_atoms_Å": ["Mg 0.65 0.21 -0.95", "Li -0.63 -0.19 0.93", "O -1.57 -1.64 1.69", "O -1.16 -0.84 -0.89", "O -1.02 0.81 2.65", "O -0.18 0.91 -2.64", "O 1.19 -1.18 0.82", "O -0.57 1.66 0.14", "O 2.21 1.37 -1.66", "O 1.72 -1.34 -1.86", "Hf -2.85 -0.20 2.48"]}, "Bader_charges_and_volumes_in_HSE06": "Li +0.88 e and 2.7 Å³; Mg +1.76 e and 4.7 Å³; the perfect host's Hf +2.77 e and 9.8 Å³; the perfect host's O -1.39 e and 12.5 Å³", "elastic_dipole_eV": {"HSE06": [4.3, -1.6, 0.7, -0.8, -2.1, 3.4], "DD-r²SCAN": [4.8, -2.3, 2.2, -0.8, -2.5, 3.5], "r²SCAN": [4.8, -2.0, 2.1, -0.7, -2.2, 3.4]}, "relaxation_volume_Å3": {"HSE06": 1.7, "DD-r²SCAN": 2.9, "r²SCAN": 2.9}, "relaxation_volume_with_the_Fermi_level_at_the_conduction_band_Å3": {"HSE06": 1.7, "DD-r²SCAN": 1.7, "r²SCAN": 2.0}, "slopes_of_the_formation_energy": {"meV_per_%_of_biaxial_strain": {"(0 0 1)": {"HSE06": -28, "DD-r²SCAN": -12, "r²SCAN": -16}}, "meV_per_%_of_strain_under_uniaxial_stress": {"[1 0 0]": {"HSE06": -58, "DD-r²SCAN": -69, "r²SCAN": -66}}}}], "agreement_of_the_methods": "Each of the defect's volumes and slopes has 3 methods. Of the 4 that aren't close to zero, they agree on every sign, and their range is a median 29% of the largest size.", "series_in_HSE06": {"hydrostatic_pressure": {"volume_change_%": [-1.5, 0.0, 1.5], "pressure_GPa": [3.05, 0.0, -3.16], "band_gap_eV": [5.732, 5.718, 5.723], "charge_-1": {"change_in_formation_energy_meV": [44, 0, -29], "mean_distance_from_Li_to_its_5_nearest_O_Å": [1.988, 1.999, 2.012], "mean_distance_from_Mg_to_its_5_nearest_O_Å": [2.078, 2.089, 2.1]}}, "biaxial_strain_on_(0 0 1)": {"strain_%": [-2.0, -1.0, 0.0, 1.0, 2.0], "stress_GPa": [-8.91, -4.41, 0.0, 4.24, 8.28], "volume_change_per_unit_strain": 1.08, "band_gap_eV": [5.882, 5.782, 5.718, 5.67, 5.63], "rise_of_the_valence_top_beyond_its_mean_slope_meV": [-37, -8, 0, -7, -28], "charge_-1": {"change_in_formation_energy_meV": [77, 31, 0, -28, -57], "mean_distance_from_Li_to_its_5_nearest_O_Å": [1.983, 1.99, 1.999, 2.01, 2.022], "mean_distance_from_Mg_to_its_5_nearest_O_Å": [2.049, 2.068, 2.089, 2.11, 2.132]}}, "uniaxial_stress_along_[1 0 0]": {"strain_%": [-1.0, 0.0, 1.0], "stress_GPa": [-2.48, 0.0, 2.59], "volume_change_per_unit_strain": 0.49, "band_gap_eV": [5.737, 5.718, 5.7], "charge_-1": {"change_in_formation_energy_meV": [60, 0, -58], "mean_distance_from_Li_to_its_5_nearest_O_Å": [1.998, 1.999, 2.002], "mean_distance_from_Mg_to_its_5_nearest_O_Å": [2.081, 2.089, 2.097]}}}, "run_times": ["HSE06 relaxation and search for lower states of the perfect supercell, in the DFT code (144 atoms): 42 s on one H200.", "HSE06 relaxation and search for lower states, in the DFT code (145 atoms): 56 s on one H100.", "HSE06 relaxations and searches for lower states under strain of the perfect supercell, in the DFT code, 2 runs (144 atoms): 76 to 92 s each on one H200.", "HSE06 relaxations and searches for lower states under strain of the perfect supercell, in the DFT code (144 atoms): 138 s on one H100.", "HSE06 relaxations and searches for lower states under strain, in the DFT code (145 atoms): 277 s on one H100.", "DD-r²SCAN relaxation and search for lower states of the perfect supercell, in the DFT code (144 atoms): 56 s on one H200.", "DD-r²SCAN relaxation and search for lower states, in the DFT code (145 atoms): 56 s on one H100.", "r²SCAN relaxation and search for lower states of the perfect supercell, in the DFT code (144 atoms): 178 s on 16 vCPUs (AMD EPYC).", "r²SCAN relaxation and search for lower states, in the DFT code (145 atoms): 288 s on 16 vCPUs (AMD EPYC 9755)."]}